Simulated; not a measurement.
{"title": "Diffusion of P through Ru, as an interstitial", "series": ["Light impurities in Ru, between the sites", "P in elemental metals, between the sites"], "method": "Plane-wave PAW DFT in VASP 6.6.1, in a neutral periodic cell of the ideal crystal, of fixed size, with no spin–orbit coupling. The supercells have no spin, though PBEsol tested the guest's main structures for a moment. The learned potentials PET-OMat-S 1.0 and PET-MAD-S 1.6 proposed structures and shaped the optimiser's steps, and give none of the values. r²SCAN relaxed them with quicker settings: a coarse 3×3×2 k-mesh, a smearing of 0.2 eV, a cutoff of 400 eV, and softer PAW datasets, some with fewer semicore shells. Those also gave the guest's force constants, by central differences with the host held still. Its final energies are single points at 500 eV, with the recommended or harder datasets, on a 6×6×5 mesh in the coarse mesh's density (Harris's energy), extrapolated from a smearing of 0.1 eV to none. For those each structure was given any symmetry that it had within 0.1 Å, and stretched to those datasets' lattice, which was relaxed at 800 eV. r²SCAN+rVV10, PBEsol and RPBE gave single points at those structures on the coarse mesh, stretched to each one's own lattice (for r²SCAN+rVV10 only to first order, by the pressure), and take r²SCAN's correction for the mesh and its force constants. Each relaxed its own gases and elements.", "search": "Between them the potentials found 4 forms and tried 31 paths. r²SCAN's runs on those that could matter numbered 8 for single points, 1 for relaxations and 2 for searches for saddles. Each new saddle that converged was followed down to its ends. Twenty random cases were searched again, harder and from another seed but with the same potentials. They gave no path that was over 0.02 eV (1%) lower. The guest may push out a host atom that stays near, but the crystal has no other defect. In a real film, grain boundaries are often much faster than the lattice.", "definitions": "A migration barrier is the highest saddle of the lowest path found on which the guest can travel without end in those directions, over its lowest form. Directions are on the conventional cell's three axes. The diffusivity is a lone interstitial's, from harmonic transition-state theory for each hop found, summed over the crystal's network of them. It counts only the guest's own vibrations, and leaves out the host's, tunnelling, recrossing, expansion, melting and changes of phase. The theory fails where a barrier is under a few kT, and an error of 0.1 eV is 0.75 decades at 400 °C. The activation energy and D₀ are those of the tangent to ln D against 1/kT. The permeability is the interstitials' steady flux times a film's thickness, with 1 bar of each named gas on one side and no guest on the other. It assumes a dilute solution, surfaces in equilibrium with the gases, and that no compound of the guest forms, so under a reactive gas it's only a coefficient, to be scaled down to the guest's real activity. A relaxation volume is the defect's swelling of the crystal at a fixed shape: the rise in the cell's pressure times its volume, over the bulk modulus for an even scaling of the perfect crystal. A free crystal's can differ much where the crystal is anisotropic or its atoms shift under pressure, and a small one even in sign. The strain energy is roughly what the even swelling would release, and hasn't been taken off.", "known_errors": "We found no sound measurement for this sort of guest and host, so these values are unchecked. In tests, a still finer mesh moved barriers by up to 0.04 eV (3%) in eight cases, harder datasets at 600 eV by up to 0.01 eV (1%) in six, and a self-consistent density by as much in five. The fine mesh's own correction can be 0.2 eV (about 10%), so the path that the coarse one chose may not be quite the lowest. The cell's size wasn't tested. Relaxation volumes come from the coarse mesh, and were up to 12% off for five interstitials, and probably about 20% for copper's vacancy, though one doubtful test gave 50%. A hop that seemed to lie well under the highest had only one single point, which can miss its top.", "doubts": ["Some of these results are doubtful; see the notes after them."], "host": {"name": "Ru", "structure": "hexagonal close-packed", "space_group": "P6_3/mmc (194)", "r²SCAN lattice constants, Å": [2.708, 2.708, 4.268], "r²SCAN bulk modulus, under a uniform stretch with no relaxation, GPa": 339, "supercell": "96 sites, about 11 Å or more from their images"}, "traps": "In r²SCAN, a vacancy binds this guest by 5.82 eV. With vacancies in equilibrium, r²SCAN has only about 10^-25 of the guests as interstitials at 400 °C. So a measured diffusivity would be that much lower, unless the guest moves faster with vacancies, which wasn't calculated. Such traps lower the effective diffusivity, but not the steady permeation by interstitials.", "values": {"migration barrier along [0 0 1], eV": {"static": {"r²SCAN": 0.93, "r²SCAN+rVV10": 0.93, "PBEsol": 0.95, "RPBE": 0.88}, "with zero-point energies": {"r²SCAN": 0.92, "r²SCAN+rVV10": 0.92, "PBEsol": 0.93, "RPBE": 0.86}}, "migration barrier in all three dimensions, eV": {"static": {"r²SCAN": 1.02, "r²SCAN+rVV10": 1.05, "PBEsol": 1.1, "RPBE": 0.97}, "with zero-point energies": {"r²SCAN": 0.99, "r²SCAN+rVV10": 1.02, "PBEsol": 1.08, "RPBE": 0.95}}, "agreement": "r²SCAN, r²SCAN+rVV10, PBEsol and RPBE put the lowest static barrier from 0.88 to 0.95 eV, a spread of 8% of r²SCAN's value.", "diffusivity in the fastest direction": {"direction, in r²SCAN at 400 °C": "along [0 0 1]", "log₁₀ D, with D in m²/s": {"100 °C": {"r²SCAN": -19.0, "r²SCAN+rVV10": -19.0, "PBEsol": -19.2, "RPBE": -18.2}, "400 °C": {"r²SCAN": -13.4, "r²SCAN+rVV10": -13.4, "PBEsol": -13.5, "RPBE": -12.9}, "800 °C": {"r²SCAN": -10.8, "r²SCAN+rVV10": -10.8, "PBEsol": -10.8, "RPBE": -10.5}}, "activation energy at 400 °C, eV": {"r²SCAN": 0.93, "r²SCAN+rVV10": 0.93, "PBEsol": 0.95, "RPBE": 0.88}, "log₁₀ D₀ at 400 °C, with D₀ in m²/s": {"r²SCAN": -6.4, "r²SCAN+rVV10": -6.4, "PBEsol": -6.4, "RPBE": -6.4}}, "diffusivity in the slowest direction": {"direction, in r²SCAN at 400 °C": "within the (0 0 1) plane", "log₁₀ D, with D in m²/s": {"100 °C": {"r²SCAN": -19.8, "r²SCAN+rVV10": -20.2, "PBEsol": -20.9, "RPBE": -19.2}, "400 °C": {"r²SCAN": -13.7, "r²SCAN+rVV10": -13.9, "PBEsol": -14.3, "RPBE": -13.4}, "800 °C": {"r²SCAN": -10.8, "r²SCAN+rVV10": -11.0, "PBEsol": -11.2, "RPBE": -10.6}}, "activation energy at 400 °C, eV": {"r²SCAN": 1.01, "r²SCAN+rVV10": 1.04, "PBEsol": 1.1, "RPBE": 0.97}, "log₁₀ D₀ at 400 °C, with D₀ in m²/s": {"r²SCAN": -6.1, "r²SCAN+rVV10": -6.1, "PBEsol": -6.1, "RPBE": -6.1}}, "log₁₀ of the permeability in the fastest direction, in atoms m⁻¹ s⁻¹": {"under P₂": {"100 °C": {"r²SCAN": -28.3, "r²SCAN+rVV10": -27.6, "PBEsol": -27.9, "RPBE": -28.2}, "400 °C": {"r²SCAN": -8.0, "r²SCAN+rVV10": -7.6, "PBEsol": -7.8, "RPBE": -7.9}, "800 °C": {"r²SCAN": 1.5, "r²SCAN+rVV10": 1.8, "PBEsol": 1.6, "RPBE": 1.5}}, "under PH₃ and H₂": {"100 °C": {"r²SCAN": -34.6, "r²SCAN+rVV10": -33.9, "PBEsol": -35.6, "RPBE": -32.4}, "400 °C": {"r²SCAN": -9.1, "r²SCAN+rVV10": -8.7, "PBEsol": -9.6, "RPBE": -7.8}, "800 °C": {"r²SCAN": 2.9, "r²SCAN+rVV10": 3.2, "PBEsol": 2.6, "RPBE": 3.7}}}}, "the lowest form, in r²SCAN": {"form": "The guest lies 1.89 Å from the nearest site, which is one of Ru.", "guest's nearest atoms' distances, Å": {"Ru": [2.14, 2.14, 2.14, 2.14, 2.14, 2.14]}, "guest's Bader charge, e": 0.21, "guest's Bader volume, Å³": 9.1, "quanta of the guest's vibrations, meV": [58, 64, 64], "relaxation volume, Å³": 18.5, "strain energy of the fixed cell, eV": 0.28, "atoms around the guest (x y z from it, Å)": "Ru 0.00 1.78 -1.19; Ru -1.54 -0.89 -1.19; Ru 1.54 -0.89 -1.19; Ru -1.54 0.89 1.19; Ru 1.54 0.89 1.19; Ru 0.00 -1.78 1.19; Ru -2.74 1.58 -1.08; Ru 2.74 1.58 -1.08; Ru 0.00 -3.16 -1.08; Ru 0.00 3.16 1.08; Ru 2.74 -1.58 1.08; Ru -2.74 -1.58 1.08"}, "the highest saddle for travel along [0 0 1], in r²SCAN": {"on a hop in which": "the guest moves 2.13 Å", "form": "The guest lies 1.56 Å from the nearest site, which is one of Ru.", "guest's nearest atoms' distances, Å": {"Ru": [2.02, 2.02, 2.02]}, "guest's Bader charge, e": 0.6, "guest's Bader volume, Å³": 8.9, "quanta of the guest's vibrations across the path, meV": [78, 78], "relaxation volume, Å³": 18.9, "strain energy of the fixed cell, eV": 0.29, "atoms around the guest (x y z from it, Å)": "Ru -1.75 1.01 0.00; Ru 1.75 1.01 0.00; Ru 0.00 -2.02 0.00; Ru 0.00 1.58 -2.11; Ru -1.37 -0.79 -2.11; Ru 1.37 -0.79 -2.11; Ru 0.00 1.58 2.11; Ru -1.37 -0.79 2.11; Ru 1.37 -0.79 2.11; Ru 0.00 3.17 0.00; Ru 2.75 -1.59 0.00; Ru -2.75 -1.59 0.00"}, "the highest saddle for travel in all three dimensions, in r²SCAN": {"on a hop in which": "the guest moves 1.57 Å", "form": "The guest lies 1.42 Å from the nearest site, which is one of Ru.", "guest's nearest atoms' distances, Å": {"Ru": [2.04, 2.07, 2.07, 2.2]}, "guest's Bader charge, e": 0.56, "guest's Bader volume, Å³": 9.5, "quanta of the guest's vibrations across the path, meV": [65, 75], "relaxation volume, Å³": 20.8, "strain energy of the fixed cell, eV": 0.35, "atoms around the guest (x y z from it, Å)": "Ru -0.34 -0.20 -2.00; Ru 1.39 -1.16 1.00; Ru -0.31 1.78 1.00; Ru -1.76 -1.02 0.85; Ru 2.40 -0.19 -1.39; Ru 1.04 2.17 -1.39; Ru 2.39 1.38 0.77; Ru -0.27 -0.15 2.89; Ru -1.64 2.18 -1.40; Ru 1.07 -2.51 -1.40; Ru -3.01 -0.17 -1.41; Ru -1.65 -2.53 -1.41; Ru -2.99 1.40 0.75; Ru -0.28 -3.29 0.75"}, "path": {"about": "These hops can be repeated without end, with any steps between forms that differ by under 0.35 Å, which are taken to have no barrier and aren't listed. Energies here are r²SCAN's with the quicker settings, which can be 0.1 eV or more off, over form A, which is the lowest. A form with no energy wasn't fully relaxed in DFT, and its shape may be a learned potential's.", "forms": {"A": {"energy, eV": 0.0, "form": "The guest lies 1.89 Å from the nearest site, which is one of Ru.", "guest's nearest atoms' distances, Å": {"Ru": [2.14, 2.14, 2.14, 2.14, 2.14, 2.14]}}}, "hops": [{"from": "A", "to": "A", "in which": "the guest moves 2.13 Å", "top, eV": 0.8}]}, "notes_on_the_results": {"doubts": ["The fixed cell holds 0.28 eV of strain with the lowest interstitial, and in a larger one its energy would probably be lower by half of that or more.", "The fixed cell holds 0.29 eV of strain with the highest saddle, and in a larger one its energy would probably be lower by half of that or more.", "The fixed cell holds 0.35 eV of strain with the highest saddle of a further direction, and in a larger one its energy would probably be lower by half of that or more."]}, "run_times": ["a perfect crystal, relaxed in r²SCAN in VASP, 3 runs (2 atoms): 57 to 216 s each on 32 vCPUs (AMD EPYC, Intel Xeon).", "a perfect crystal, relaxed in PBEsol in VASP, 2 runs (2 atoms): 61 to 92 s each on 32 vCPUs (AMD EPYC).", "a perfect crystal, relaxed in RPBE in VASP, 2 runs (2 atoms): 104 to 131 s each on 32 vCPUs (AMD EPYC).", "a perfect crystal, relaxed in r²SCAN+rVV10 in VASP, 2 runs (2 atoms): 146 to 169 s each on 32 vCPUs (AMD EPYC, Intel Xeon).", "a reference gas, relaxed in r²SCAN in VASP, with its vibrations, 3 runs (2 to 4 atoms): 186 to 377 s each on 16 vCPUs (AMD EPYC).", "a reference gas, relaxed in PBEsol in VASP, with its vibrations, 3 runs (2 to 4 atoms): 65 to 195 s each on 16 vCPUs (AMD EPYC, Intel Xeon).", "a reference gas, relaxed in RPBE in VASP, with its vibrations, 3 runs (2 to 4 atoms): 90 to 153 s each on 16 vCPUs (AMD EPYC).", "a reference gas, relaxed in r²SCAN+rVV10 in VASP, with its vibrations, 3 runs (2 to 4 atoms): 446 to 859 s each on 16 vCPUs (AMD EPYC).", "single points in r²SCAN and r²SCAN+rVV10 in VASP, with Bader charges by critic2, and r²SCAN's levels on the fine mesh, 4 runs (96 to 97 atoms): 4,371 to 7,869 s each on 32 vCPUs (AMD EPYC, Intel Xeon).", "a PBEsol single point in VASP, on the coarse mesh, 4 runs (96 to 97 atoms): 1,315 to 3,237 s each on 16 vCPUs (AMD EPYC, Intel Xeon).", "a RPBE single point in VASP, on the coarse mesh, 4 runs (96 to 97 atoms): 1,883 to 2,376 s each on 16 vCPUs (AMD EPYC).", "a search for forms and paths with the learned potential PET-OMat-S 1.0, which only proposes structures (97 atoms): 188 s on 8 vCPUs (Intel Xeon).", "a search for forms and paths with the learned potential PET-MAD-S 1.6, which only proposes structures (97 atoms): 637 s on 8 vCPUs (AMD EPYC).", "the choice of the next runs, with any further paths from the learned potential PET-OMat-S 1.0, 3 runs: 2 to 3 s each on 4 vCPUs (AMD EPYC, Intel Xeon).", "a r²SCAN single point in VASP, to screen a proposed structure, 8 runs (97 atoms): 928 to 1,677 s each on 16 vCPUs (AMD EPYC, Intel Xeon).", "a r²SCAN relaxation in VASP, with the guest's force constants (97 atoms): 4,825 s on 32 vCPUs (AMD EPYC).", "a r²SCAN search for a saddle in VASP, with the guest's force constants and a descent to its ends, 2 runs (97 atoms): 5,448 to 8,839 s each on 32 vCPUs (AMD EPYC, Intel Xeon).", "PBEsol single points in VASP, with and without spin, 2 runs (97 atoms): 2,608 to 4,475 s each on 16 vCPUs (AMD EPYC, Intel Xeon)."]}